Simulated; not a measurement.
{"series": "Paramagnetic pairs with a vacancy of Ga in wurtzite GaN, at the charge -2", "what_changes": "its partner (a small v is a vacancy)", "about": "These values are gathered from the members' own records, and the series may have further members that aren't given here. A pair of members is compared in the methods that have both. The methods disagree on it if two put it in opposite orders, each by more than any stated margin, and it's otherwise too close to tell if one is within that margin. Signs are counted likewise. A percentage is null where the mean size is within the margin. Agreement between methods doesn't show that they're right.", "quantities": [{"quantity": "the principal hyperfine coupling of ⁶⁹Ga, for the shell and along the axis where it's largest in HSE06, in MHz", "methods_and_checks": ["These are calculated by DFT in VASP, in HSE06, a dielectric-dependent PBE0, r²SCAN and PBEsol, all at HSE06's static structure, with no spin–orbit coupling. Even in the hybrids, a small isotropic part can be off by tens of per cent or more for that reason, as each record's tests on radicals show. Each cell has one k-point. For the same spin density a coupling goes as 1/S. Against measured couplings, HSE06's median error in size was 7% for nuclei other than transition-metal guests' own, which passed our check, and 39% for those, which missed it: d³ and d⁵ ions were too small, and the d⁷ and d⁸ ions of Co, Ni and Cu too large."], "members": [{"member": "Al_Ga, S = 1/2", "HSE06": -104.0, "DD-PBE0": -99.2, "r²SCAN": -105.0, "PBEsol": -79.5}, {"member": "As_N, S = 1/2", "HSE06": 107.0, "DD-PBE0": 110.0, "r²SCAN": 99.8, "PBEsol": 123.0}, {"member": "B_Ga, S = 1/2", "HSE06": -104.0, "DD-PBE0": -98.7, "r²SCAN": -106.0, "PBEsol": -78.9}, {"member": "Be_Ga, S = 1", "HSE06": -61.3, "DD-PBE0": -58.6, "r²SCAN": -63.4, "PBEsol": -55.0}, {"member": "Fe_Ga, S = 3", "note": "another state is close", "HSE06": -17.5, "DD-PBE0": -16.8, "r²SCAN": -17.5, "PBEsol": -13.4}, {"member": "In_Ga, S = 1/2", "HSE06": -95.3, "DD-PBE0": -89.8, "r²SCAN": -92.6, "PBEsol": -66.8}, {"member": "Mn_Ga, S = 3/2", "note": "has opposed spins", "HSE06": 53.2, "DD-PBE0": 52.8, "r²SCAN": 61.0, "PBEsol": 59.7}, {"member": "Sc_Ga, S = 1/2", "HSE06": -105.0, "DD-PBE0": -100.0, "r²SCAN": -105.0, "PBEsol": -82.3}], "agreement": {"margin": 1.0, "all methods": {"on_each_member's_sign": {"agree": 8, "disagree": 0}, "on_each_pair's_order": {"agree": 25, "disagree": 0, "too_close_to_tell": 3}}, "DD-PBE0 against HSE06": {"on_each_member's_sign": {"agree": 8, "disagree": 0}, "on_each_pair's_order": {"agree": 25, "disagree": 0, "too_close_to_tell": 3}, "mean_difference": 3.32, "mean_absolute_difference_as_percent_of_the_mean_size": 4.2, "mean_absolute_difference_in_changes_between_members_as_percent_of_their_mean_size": 2.8}, "r²SCAN against HSE06": {"on_each_member's_sign": {"agree": 8, "disagree": 0}, "on_each_pair's_order": {"agree": 25, "disagree": 0, "too_close_to_tell": 3}, "mean_difference": -0.225, "mean_absolute_difference_as_percent_of_the_mean_size": 3.5, "mean_absolute_difference_in_changes_between_members_as_percent_of_their_mean_size": 5.3}, "PBEsol against HSE06": {"on_each_member's_sign": {"agree": 8, "disagree": 0}, "on_each_pair's_order": {"agree": 25, "disagree": 0, "too_close_to_tell": 3}, "mean_difference": 16.7, "mean_absolute_difference_as_percent_of_the_mean_size": 20.7, "mean_absolute_difference_in_changes_between_members_as_percent_of_their_mean_size": 12.7}}}, {"quantity": "the principal hyperfine coupling of ¹⁴N, for the shell and along the axis where it's largest in HSE06, in MHz", "methods_and_checks": ["These are calculated by DFT in VASP, in HSE06, a dielectric-dependent PBE0, r²SCAN and PBEsol, all at HSE06's static structure, with no spin–orbit coupling. Even in the hybrids, a small isotropic part can be off by tens of per cent or more for that reason, as each record's tests on radicals show. Each cell has one k-point. For the same spin density a coupling goes as 1/S. Against measured couplings, HSE06's median error in size was 7% for nuclei other than transition-metal guests' own, which passed our check, and 39% for those, which missed it: d³ and d⁵ ions were too small, and the d⁷ and d⁸ ions of Co, Ni and Cu too large."], "members": [{"member": "Al_Ga, S = 1/2", "HSE06": 116.0, "DD-PBE0": 110.0, "r²SCAN": 134.0, "PBEsol": 78.3}, {"member": "As_N, S = 1/2", "HSE06": 34.1, "DD-PBE0": 33.0, "r²SCAN": 36.7, "PBEsol": 29.5}, {"member": "B_Ga, S = 1/2", "HSE06": 117.0, "DD-PBE0": 112.0, "r²SCAN": 138.0, "PBEsol": 77.5}, {"member": "Be_Ga, S = 1", "HSE06": 56.9, "DD-PBE0": 53.9, "r²SCAN": 65.4, "PBEsol": 39.9}, {"member": "Fe_Ga, S = 3", "note": "another state is close", "HSE06": 19.2, "DD-PBE0": 18.3, "r²SCAN": 22.1, "PBEsol": 13.0}, {"member": "In_Ga, S = 1/2", "HSE06": 116.0, "DD-PBE0": 110.0, "r²SCAN": 133.0, "PBEsol": 76.4}, {"member": "Mn_Ga, S = 3/2", "note": "has opposed spins", "HSE06": -18.3, "DD-PBE0": -14.3, "r²SCAN": -12.9, "PBEsol": -7.6}, {"member": "Sc_Ga, S = 1/2", "HSE06": 116.0, "DD-PBE0": 110.0, "r²SCAN": 134.0, "PBEsol": 80.6}], "agreement": {"margin": 1.0, "all methods": {"on_each_member's_sign": {"agree": 8, "disagree": 0}, "on_each_pair's_order": {"agree": 22, "disagree": 1, "too_close_to_tell": 5}}, "DD-PBE0 against HSE06": {"on_each_member's_sign": {"agree": 8, "disagree": 0}, "on_each_pair's_order": {"agree": 22, "disagree": 0, "too_close_to_tell": 6}, "mean_difference": -3.0, "mean_absolute_difference_as_percent_of_the_mean_size": 5.4, "mean_absolute_difference_in_changes_between_members_as_percent_of_their_mean_size": 6.5}, "r²SCAN against HSE06": {"on_each_member's_sign": {"agree": 8, "disagree": 0}, "on_each_pair's_order": {"agree": 22, "disagree": 0, "too_close_to_tell": 6}, "mean_difference": 11.7, "mean_absolute_difference_as_percent_of_the_mean_size": 15.7, "mean_absolute_difference_in_changes_between_members_as_percent_of_their_mean_size": 14.4}, "PBEsol against HSE06": {"on_each_member's_sign": {"agree": 8, "disagree": 0}, "on_each_pair's_order": {"agree": 22, "disagree": 0, "too_close_to_tell": 6}, "mean_difference": -21.2, "mean_absolute_difference_as_percent_of_the_mean_size": 32.1, "mean_absolute_difference_in_changes_between_members_as_percent_of_their_mean_size": 36.8}}}]}